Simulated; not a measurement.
{"series": "Ordered monolayers: R–PO(OH)₂ → RPO₃* + H₂; bare Ag(111); 3.97 molecules per nm²", "what_changes": "the tail", "about": "These values are gathered from the members' own records, and the series may have further members that aren't given here. A pair of members is compared in the methods that have both. The methods disagree on it if two put it in opposite orders, each by more than any stated margin, and it's otherwise too close to tell if one is within that margin. Signs are counted likewise. A percentage is null where the mean size is within the margin. Agreement between methods doesn't show that they're right.", "quantities": [{"quantity": "the energy of the equation, per molecule, in eV", "methods_and_checks": ["Plane-wave PAW DFT in VASP 6.6.1, at 0 K with no vibrations. rev-vdW-DF2 relaxed the structures, and r²SCAN+rVV10, optB88-vdW and BEEF-vdW are single points on those. These calculations missed our marks against measured monolayers, as their changes of work function are off by 69 to 87%, mostly too negative, and their energies are unchecked. A second, harder search of 55 random layers found a packing over 0.1 eV lower for 3 of them, by up to 0.3 eV (16%). It moved their changes of work function, which depend strongly on the packing, by about 0.14 eV (12%) on average, and by up to 1.6 eV."], "members": [{"member": "R = butyl", "note": "This layer is overcrowded: in rev-vdW-DF2 that of 3.47 per nm², at -0.16 eV a molecule, is lower even per area.", "rev-vdW-DF2": 0.04, "r²SCAN+rVV10": -0.31, "optB88-vdW": -0.27, "BEEF-vdW": 0.42}, {"member": "R = phenyl", "note": "This layer is overcrowded: in rev-vdW-DF2 that of 3.47 per nm², at -0.21 eV a molecule, is lower even per area.", "rev-vdW-DF2": 0.0, "r²SCAN+rVV10": -0.38, "optB88-vdW": -0.29, "BEEF-vdW": 0.4}, {"member": "R = octyl", "note": "This layer is overcrowded: in rev-vdW-DF2 that of 3.47 per nm², at -0.46 eV a molecule, is lower even per area.", "rev-vdW-DF2": -0.27, "r²SCAN+rVV10": -0.62, "optB88-vdW": -0.7, "BEEF-vdW": 0.14}, {"member": "R = dodecyl", "note": "This layer is overcrowded: in rev-vdW-DF2 that of 3.47 per nm², at -0.79 eV a molecule, is lower even per area.", "rev-vdW-DF2": -0.61, "r²SCAN+rVV10": -0.97, "optB88-vdW": -1.19, "BEEF-vdW": -0.11}, {"member": "R = octadecyl", "note": "This layer is overcrowded: in rev-vdW-DF2 that of 3.47 per nm², at -1.29 eV a molecule, is lower even per area.", "rev-vdW-DF2": -1.1, "r²SCAN+rVV10": -1.44, "optB88-vdW": -1.9, "BEEF-vdW": -0.52}], "agreement": {"margin": 0.1, "all methods": {"on_each_member's_sign": {"agree": 2, "disagree": 3}, "on_each_pair's_order": {"agree": 9, "disagree": 0, "too_close_to_tell": 1}}, "r²SCAN+rVV10 against rev-vdW-DF2": {"on_each_member's_sign": {"agree": 3, "disagree": 0, "too_close_to_tell": 2}, "on_each_pair's_order": {"agree": 9, "disagree": 0, "too_close_to_tell": 1}, "mean_difference": -0.356, "mean_absolute_difference_as_percent_of_the_mean_size": 88.1, "mean_absolute_difference_in_changes_between_members_as_percent_of_their_mean_size": 3.1}, "optB88-vdW against rev-vdW-DF2": {"on_each_member's_sign": {"agree": 3, "disagree": 0, "too_close_to_tell": 2}, "on_each_pair's_order": {"agree": 9, "disagree": 0, "too_close_to_tell": 1}, "mean_difference": -0.482, "mean_absolute_difference_as_percent_of_the_mean_size": 119.3, "mean_absolute_difference_in_changes_between_members_as_percent_of_their_mean_size": 44.6}, "BEEF-vdW against rev-vdW-DF2": {"on_each_member's_sign": {"agree": 2, "disagree": 1, "too_close_to_tell": 2}, "on_each_pair's_order": {"agree": 9, "disagree": 0, "too_close_to_tell": 1}, "mean_difference": 0.454, "mean_absolute_difference_as_percent_of_the_mean_size": 112.4, "mean_absolute_difference_in_changes_between_members_as_percent_of_their_mean_size": 17.3}}}, {"quantity": "the change of work function, in eV", "methods_and_checks": ["Plane-wave PAW DFT in VASP 6.6.1, at 0 K with no vibrations. rev-vdW-DF2 relaxed the structures, and r²SCAN+rVV10, optB88-vdW and BEEF-vdW are single points on those. These calculations missed our marks against measured monolayers, as their changes of work function are off by 69 to 87%, mostly too negative, and their energies are unchecked. A second, harder search of 55 random layers found a packing over 0.1 eV lower for 3 of them, by up to 0.3 eV (16%). It moved their changes of work function, which depend strongly on the packing, by about 0.14 eV (12%) on average, and by up to 1.6 eV."], "members": [{"member": "R = butyl", "note": "This layer is overcrowded: in rev-vdW-DF2 that of 3.47 per nm², at -0.16 eV a molecule, is lower even per area.", "rev-vdW-DF2": 0.52, "r²SCAN+rVV10": 0.75, "optB88-vdW": 0.57, "BEEF-vdW": 0.83}, {"member": "R = phenyl", "note": "This layer is overcrowded: in rev-vdW-DF2 that of 3.47 per nm², at -0.21 eV a molecule, is lower even per area.", "rev-vdW-DF2": 0.24, "r²SCAN+rVV10": 0.46, "optB88-vdW": 0.3, "BEEF-vdW": 0.54}, {"member": "R = octyl", "note": "This layer is overcrowded: in rev-vdW-DF2 that of 3.47 per nm², at -0.46 eV a molecule, is lower even per area.", "rev-vdW-DF2": 0.48, "r²SCAN+rVV10": 0.71, "optB88-vdW": 0.54, "BEEF-vdW": 0.79}, {"member": "R = dodecyl", "note": "This layer is overcrowded: in rev-vdW-DF2 that of 3.47 per nm², at -0.79 eV a molecule, is lower even per area.", "rev-vdW-DF2": 0.51, "r²SCAN+rVV10": 0.74, "optB88-vdW": 0.57, "BEEF-vdW": 0.81}, {"member": "R = octadecyl", "note": "This layer is overcrowded: in rev-vdW-DF2 that of 3.47 per nm², at -1.29 eV a molecule, is lower even per area.", "rev-vdW-DF2": 0.38, "r²SCAN+rVV10": 0.61, "optB88-vdW": 0.45, "BEEF-vdW": 0.69}], "agreement": {"margin": 0.3, "all methods": {"on_each_member's_sign": {"agree": 4, "disagree": 0, "too_close_to_tell": 1}, "on_each_pair's_order": {"agree": 0, "disagree": 0, "too_close_to_tell": 10}}, "r²SCAN+rVV10 against rev-vdW-DF2": {"on_each_member's_sign": {"agree": 4, "disagree": 0, "too_close_to_tell": 1}, "on_each_pair's_order": {"agree": 0, "disagree": 0, "too_close_to_tell": 10}, "mean_difference": 0.228, "mean_absolute_difference_as_percent_of_the_mean_size": 53.5, "mean_absolute_difference_in_changes_between_members_as_percent_of_their_mean_size": null}, "optB88-vdW against rev-vdW-DF2": {"on_each_member's_sign": {"agree": 4, "disagree": 0, "too_close_to_tell": 1}, "on_each_pair's_order": {"agree": 0, "disagree": 0, "too_close_to_tell": 10}, "mean_difference": 0.06, "mean_absolute_difference_as_percent_of_the_mean_size": 14.1, "mean_absolute_difference_in_changes_between_members_as_percent_of_their_mean_size": null}, "BEEF-vdW against rev-vdW-DF2": {"on_each_member's_sign": {"agree": 4, "disagree": 0, "too_close_to_tell": 1}, "on_each_pair's_order": {"agree": 0, "disagree": 0, "too_close_to_tell": 10}, "mean_difference": 0.306, "mean_absolute_difference_as_percent_of_the_mean_size": 71.8, "mean_absolute_difference_in_changes_between_members_as_percent_of_their_mean_size": null}}}]}